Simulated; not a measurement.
{"material": "P4₂/mnm SnO₂(110) on Fd-3m Si(110)", "family": "junctions of semiconductors and insulators", "design": {"substrate": "Si", "film": "SnO2", "fit": 1}, "method": "One abrupt interface between two stoichiometric slabs in vacuum, at 0 K, with the film strained to the substrate. Indices are on the axes of each space group's standard setting. Each crystal was relaxed beforehand in r²SCAN+rVV10 in VASP. The learned potential PET-MAD ranked its faces and endings, and with D3 chose the arrangement, and but for magnetic metals and some other magnets set the film's thinning and inner displacements and each slab's far face, which DFT holds as they are. r²SCAN+rVV10 in our DFT code (PAW, 480 eV, dipole correction) relaxed up to 6 Å on each side of the interface, and the same atoms of each slab alone, for up to three pairs of endings. The values are those of the pair with the highest work of separation less the cost of its two cuts, which is the potential's less what the bare slabs gain in DFT. Band edges are those of the unstrained bulk crystals in HSE06, plus any spin–orbit shift from r²SCAN in VASP, lined up by the atoms' potentials in each slab's middle, and followed to the interface along any field there.", "check_against_measurements": {"summary": "The valence offsets were compared with published measurements on 103 pairs, whatever face was measured, and the conduction offsets on 40, many of them derived from measured gaps. They were 0.91 and 0.93 eV off (root mean square). Half of the valence offsets were within 0.38 eV, but 19 missed by over 1 eV, and the worst by 3.9 eV. Sorted afterwards, those with a face that is said to be made neutral by a partly filled plane, or with a warning of a field, did no better than predicting no change, and those with a gap of over 6 eV were about 1.2 eV off. The work and the dipole are unchecked. About a fifth of the library was added after this comparison: most of its magnets, ordered alloys and semimetals, every crystal of over 24 atoms, and those with Pr, Nd or a noble gas.", "properties": {"valence offset": {"bar": "missed, with a mean error in a change of 0.92 eV, against a bar of 0.35 and 1.76 for predicting no change", "least_change_taken_as_resolved": "0.95 eV"}, "conduction offset": {"bar": "missed, with a mean error in a change of 0.70 eV, against a bar of 0.35 and 1.42 for predicting no change", "least_change_taken_as_resolved": "0.95 eV"}}}, "known_limit": "Our DFT code often warns that a k-mesh, which is shifted off Γ, lacks the crystal's symmetry. For 107 bulk crystals with that warning, the HSE06 gaps were within 0.1 eV of VASP's. Its effect on the slabs is untested.", "warnings": ["Nothing tests how far the two crystals would react in time, or whether this interface could be grown. Other faces, endings or oxygen contents can give very different values."], "caution": "Some of these results are doubtful; see the notes after them.", "substrate": {"formula": "Si", "space_group": "Fd-3m", "lattice_lengths_A": [5.431, 5.431, 5.431], "face": "(110)", "cells_in_the_ending": 1, "outer_planes_before_relaxing": "Si₂, Si₂ at 1.9 Å", "hse06_gap_eV": 1.12, "r2scan_rvv10_gap_without_spin_orbit_coupling_eV": 0.72, "spin_orbit_coupling_included": false, "bare_ionisation_energy_eV": 5.51, "bare_electron_affinity_eV": 4.39}, "film": {"formula": "SnO2", "space_group": "P4_2/mnm", "lattice_lengths_A": [4.752, 4.752, 3.205], "face": "(110)", "cells_in_the_ending": 1, "outer_planes_before_relaxing": "O, Sn₂O₂ at 1.3 Å, O at 2.6 Å", "on_the_relaxed_bare_face": "each element's outermost atom lies at a depth of 0.0 Å for O and 1.2 Å for Sn", "note": "The lattice lengths are the unstrained crystal's, and the bare levels the strained film's.", "hse06_gap_eV": 2.85, "r2scan_rvv10_gap_without_spin_orbit_coupling_eV": 1.75, "spin_orbit_coupling_included": true, "bare_ionisation_energy_eV": 9.29, "bare_electron_affinity_eV": 6.44}, "fit": "3 cells of SnO₂(110) on 3 of Si(110), with [1-10] along [1-1-2], in 62.6 Å² and 186 atoms; the film is strained by −1.0% and −2.2% in the plane and +1.0% along its normal", "values": {"valence_offset_eV": -2.92, "conduction_offset_eV": -1.18, "work_of_separation_J_per_m2": 2.57, "shortest_distance_across_A": 1.69, "interface_dipole_eV": 0.86, "alignment": "a broken gap (type III), with the lower conduction edge in SnO₂ and the higher valence edge in Si"}, "standard_errors": {"valence_offset_eV": 0.2, "conduction_offset_eV": 0.2, "interface_dipole_eV": 0.2}, "definitions": {"valence_offset_eV": "The film's valence edge less the substrate's.", "conduction_offset_eV": "The film's conduction edge less the substrate's.", "work_of_separation_J_per_m2": "The energy to part the interface into two relaxed slabs, with the film still strained.", "shortest_distance_across_A": "The shortest distance between an atom of the substrate and one of the film.", "interface_dipole_eV": "How far joining raises the film's levels against the substrate's, from where a common vacuum level puts them.", "standard_errors": "Rough allowances for tied endings, a field in a slab, charge in r²SCAN's bands or a semimetal's gap on the k-mesh. They aren't statistical, and leave out the method's own error."}, "search": ["the learned potential PET-MAD, with D3's dispersion, relaxed 32 placings, and has a work of separation of 2.56 J/m² for this one", "Si ends, before relaxing and in one cell of its face, in Si₂, Si₂ at 1.9 Å", "SnO₂ ends, before relaxing and in one cell of its face, in O, Sn₂O₂ at 1.3 Å, O at 2.6 Å", "the far face of Si, away from the interface, is capped with hydrogen, which the count of atoms includes"], "other_endings": [], "bonding": "shortest distance across 1.69 Å (O–Si, the film's atom first); contacts within 1.17 times their covalent radii and 0.7 Å of both atoms' shortest: O–Si 4.8 per nm² at 1.69–1.73 Å, Sn–Si 4.8 per nm² at 2.65–2.87 Å", "structure": {"cell_A": [[3.84, 5.431, 0.0], [-7.681, 5.431, 0.0], [0.0, 0.0, 57.6]], "symbols": "Si Si Si Si Si Si Si Si Si Si Si Si Si Si Si Si Si Si Si Si Si Si Si Si H H Si Si Si Si Si Si Si Si Si Si Si Si Si Si Si Si Si Si Si Si Si Si Si Si H H Si Si Si Si Si Si Si Si Si Si Si Si Si Si Si Si Si Si Si Si Si Si Si Si H H O Sn Sn O O O O Sn Sn O O O O Sn Sn O O O O Sn Sn O O O O Sn Sn O O O O Sn Sn O O O O Sn Sn O O O O Sn Sn O O O O Sn Sn O O O O Sn Sn O O O O Sn Sn O O O O Sn Sn O O O O Sn Sn O O O O Sn Sn O O O O Sn Sn O O O O Sn Sn O O O O Sn Sn O O O O Sn Sn O O O", "substrate_atoms": 78, "positions_from_the_learned_potential_A": [[-3.83, 6.79, 8.36], [-1.91, 5.45, 8.36], [-5.75, 4.08, 10.26], [-3.83, 8.15, 10.26], [-3.84, 6.79, 12.18], [-1.92, 5.44, 12.18], [-1.92, 9.5, 14.09], [-3.84, 8.15, 14.09], [-3.84, 6.79, 16.01], [-1.92, 5.43, 16.01], [-5.76, 4.07, 17.93], [-3.84, 8.15, 17.93], [-3.84, 6.79, 19.85], [-1.92, 5.43, 19.85], [-1.92, 9.5, 21.77], [-3.84, 8.15, 21.77], [-3.84, 6.79, 23.69], [-1.92, 5.43, 23.69], [-5.75, 4.08, 25.62], [-3.84, 8.16, 25.61], [-3.81, 6.76, 27.49], [-1.81, 5.55, 27.48], [-5.73, 4.2, 29.48], [-3.77, 8.19, 29.34], [-3.83, 7.65, 7.15], [-1.91, 4.58, 7.15], [0.01, 1.35, 8.36], [-5.75, 5.45, 8.36], [1.93, 4.08, 10.26], [0.01, 2.72, 10.26], [0.0, 1.36, 12.18], [-5.76, 5.44, 12.18], [1.92, 4.07, 14.09], [0.0, 2.72, 14.09], [0.0, 1.36, 16.01], [-5.76, 5.43, 16.01], [1.92, 4.07, 17.93], [0.0, 2.72, 17.93], [-0.0, 1.36, 19.85], [-5.76, 5.43, 19.85], [1.92, 4.07, 21.77], [0.0, 2.72, 21.77], [0.0, 1.36, 23.69], [-5.76, 5.43, 23.69], [1.87, 4.03, 25.6], [-0.05, 2.67, 25.6], [-0.12, 1.21, 27.44], [-5.77, 5.46, 27.52], [1.72, 3.66, 29.3], [-0.23, 2.35, 29.42], [0.01, 2.22, 7.15], [-5.75, 4.58, 7.15], [0.01, 6.79, 8.36], [1.93, 5.45, 8.36], [-1.91, 4.08, 10.26], [-3.83, 2.72, 10.26], [0.0, 6.79, 12.18], [1.92, 5.44, 12.18], [-1.92, 4.07, 14.09], [0.0, 8.15, 14.09], [-0.0, 6.79, 16.01], [1.92, 5.43, 16.01], [-1.92, 4.07, 17.93], [-3.84, 2.72, 17.93], [-0.0, 6.79, 19.85], [1.92, 5.43, 19.85], [-1.92, 4.07, 21.77], [-3.84, 2.72, 21.77], [0.0, 6.79, 23.69], [1.92, 5.43, 23.69], [-1.89, 4.11, 25.62], [-3.81, 2.74, 25.62], [0.09, 6.93, 27.62], [1.8, 5.32, 27.55], [-1.7, 4.27, 29.41], [-3.7, 3.02, 29.49], [0.01, 7.65, 7.15], [1.93, 4.58, 7.15], [-0.63, 1.12, 50.45], [1.29, 3.83, 48.97], [-1.91, 2.02, 49.26], [-0.71, 3.72, 49.23], [0.72, 5.75, 49.28], [-0.64, 1.11, 47.8], [1.3, 3.84, 46.98], [-0.63, 1.12, 45.74], [0.01, 4.74, 45.65], [1.18, 6.39, 45.68], [-1.15, 3.09, 45.7], [1.29, 3.84, 44.37], [-0.63, 1.12, 43.63], [1.29, 3.84, 42.31], [-1.91, 2.03, 42.31], [-0.73, 3.69, 42.3], [0.76, 5.81, 42.31], [-0.63, 1.13, 40.98], [1.29, 3.84, 40.24], [-0.63, 1.13, 38.91], [0.01, 4.75, 38.91], [1.19, 6.4, 38.91], [-1.16, 3.09, 38.91], [1.29, 3.84, 37.59], [-0.63, 1.12, 36.85], [1.29, 3.84, 35.58], [-1.91, 2.03, 35.51], [-0.74, 3.7, 35.5], [0.76, 5.8, 35.5], [-0.62, 1.13, 34.16], [1.27, 3.84, 33.52], [-0.58, 1.21, 32.06], [0.03, 4.75, 32.24], [1.22, 6.36, 32.12], [-1.19, 3.15, 32.27], [1.5, 4.06, 30.92], [-3.19, 2.93, 50.45], [-1.27, 5.64, 48.97], [-4.47, 3.83, 49.26], [-3.27, 5.53, 49.23], [-1.84, 7.56, 49.28], [-3.2, 2.92, 47.8], [-1.26, 5.66, 46.98], [-3.19, 2.93, 45.74], [-2.55, 6.55, 45.65], [-1.38, 8.2, 45.68], [-3.71, 4.9, 45.7], [-1.27, 5.65, 44.37], [-3.19, 2.93, 43.63], [-1.27, 5.65, 42.31], [-4.47, 3.84, 42.31], [-3.29, 5.5, 42.3], [-1.8, 7.62, 42.31], [-3.19, 2.94, 40.98], [-1.27, 5.65, 40.24], [-3.19, 2.94, 38.91], [-2.55, 6.56, 38.91], [-1.37, 8.21, 38.91], [-3.72, 4.9, 38.91], [-1.27, 5.65, 37.59], [-3.19, 2.93, 36.85], [-1.26, 5.66, 35.57], [-4.47, 3.84, 35.52], [-3.29, 5.49, 35.49], [-1.8, 7.61, 35.52], [-3.22, 2.9, 34.18], [-1.24, 5.7, 33.46], [-3.25, 2.86, 32.12], [-2.56, 6.49, 32.19], [-1.46, 8.15, 32.22], [-3.71, 4.88, 32.18], [-1.36, 5.35, 30.7], [-5.75, 4.75, 50.45], [-3.83, 7.45, 48.97], [-7.03, 5.64, 49.26], [-5.83, 7.34, 49.23], [-4.4, 9.37, 49.28], [-5.76, 4.73, 47.8], [-3.82, 7.47, 46.98], [-5.75, 4.74, 45.74], [-5.11, 8.37, 45.65], [-3.94, 10.01, 45.68], [-6.27, 6.72, 45.7], [-3.83, 7.46, 44.37], [-5.75, 4.74, 43.63], [-3.83, 7.46, 42.31], [-7.03, 5.65, 42.31], [-5.85, 7.31, 42.3], [-4.36, 9.43, 42.31], [-5.75, 4.75, 40.98], [-3.83, 7.46, 40.24], [-5.75, 4.75, 38.91], [-5.11, 8.37, 38.91], [-3.93, 10.02, 38.91], [-6.28, 6.71, 38.91], [-3.83, 7.46, 37.59], [-5.75, 4.74, 36.85], [-3.83, 7.45, 35.58], [-7.03, 5.65, 35.51], [-5.85, 7.31, 35.5], [-4.36, 9.41, 35.47], [-5.75, 4.75, 34.16], [-3.8, 7.42, 33.51], [-5.75, 4.76, 32.09], [-5.06, 8.4, 32.34], [-3.94, 10.07, 32.15], [-6.21, 6.77, 32.17], [-3.87, 7.42, 30.84]], "relaxed_positions_A": [[-3.83, 6.79, 8.36], [-1.91, 5.45, 8.36], [-5.75, 4.08, 10.26], [-3.83, 8.15, 10.26], [-3.84, 6.79, 12.18], [-1.92, 5.44, 12.18], [-1.92, 9.5, 14.09], [-3.84, 8.15, 14.09], [-3.84, 6.79, 16.01], [-1.92, 5.43, 16.01], [-5.76, 4.07, 17.93], [-3.84, 8.15, 17.93], [-3.84, 6.79, 19.85], [-1.92, 5.43, 19.85], [-1.92, 9.5, 21.77], [-3.84, 8.15, 21.77], [-3.84, 6.79, 23.69], [-1.92, 5.43, 23.69], [-5.74, 4.08, 25.63], [-3.83, 8.16, 25.61], [-3.8, 6.77, 27.5], [-1.8, 5.55, 27.49], [-5.73, 4.18, 29.47], [-3.78, 8.2, 29.34], [-3.83, 7.65, 7.15], [-1.91, 4.58, 7.15], [0.01, 1.35, 8.36], [-5.75, 5.45, 8.36], [1.93, 4.08, 10.26], [0.01, 2.72, 10.26], [0.0, 1.36, 12.18], [-5.76, 5.44, 12.18], [1.92, 4.07, 14.09], [0.0, 2.72, 14.09], [0.0, 1.36, 16.01], [-5.76, 5.43, 16.01], [1.92, 4.07, 17.93], [0.0, 2.72, 17.93], [0.0, 1.36, 19.85], [-5.76, 5.43, 19.85], [1.92, 4.07, 21.77], [0.0, 2.72, 21.77], [0.0, 1.36, 23.69], [-5.76, 5.43, 23.69], [1.87, 4.02, 25.6], [-0.04, 2.67, 25.6], [-0.11, 1.21, 27.44], [-5.76, 5.46, 27.53], [1.71, 3.67, 29.3], [-0.25, 2.38, 29.41], [0.01, 2.22, 7.15], [-5.75, 4.58, 7.15], [0.01, 6.79, 8.36], [1.93, 5.45, 8.36], [-1.91, 4.08, 10.26], [-3.83, 2.72, 10.26], [0.0, 6.79, 12.18], [1.92, 5.44, 12.18], [-1.92, 4.07, 14.09], [0.0, 8.15, 14.09], [0.0, 6.79, 16.01], [1.92, 5.43, 16.01], [-1.92, 4.07, 17.93], [-3.84, 2.72, 17.93], [0.0, 6.79, 19.85], [1.92, 5.43, 19.85], [-1.92, 4.07, 21.77], [-3.84, 2.72, 21.77], [0.0, 6.79, 23.69], [1.92, 5.43, 23.69], [-1.88, 4.11, 25.62], [-3.8, 2.75, 25.63], [0.1, 6.92, 27.62], [1.81, 5.31, 27.56], [-1.72, 4.27, 29.41], [-3.69, 3.0, 29.5], [0.01, 7.65, 7.15], [1.93, 4.58, 7.15], [-0.63, 1.12, 50.46], [1.28, 3.83, 48.98], [-1.92, 2.02, 49.27], [-0.71, 3.72, 49.24], [0.72, 5.75, 49.28], [-0.64, 1.11, 47.81], [1.29, 3.84, 46.99], [-0.63, 1.12, 45.75], [0.01, 4.74, 45.65], [1.17, 6.39, 45.69], [-1.16, 3.09, 45.71], [1.29, 3.84, 44.38], [-0.63, 1.12, 43.64], [1.29, 3.84, 42.32], [-1.91, 2.03, 42.32], [-0.74, 3.69, 42.31], [0.76, 5.81, 42.32], [-0.63, 1.13, 40.99], [1.29, 3.84, 40.25], [-0.63, 1.13, 38.92], [0.01, 4.75, 38.92], [1.18, 6.4, 38.92], [-1.16, 3.09, 38.92], [1.29, 3.84, 37.59], [-0.63, 1.12, 36.86], [1.28, 3.84, 35.58], [-1.9, 2.03, 35.5], [-0.75, 3.7, 35.54], [0.76, 5.8, 35.54], [-0.62, 1.14, 34.16], [1.26, 3.83, 33.54], [-0.59, 1.21, 32.01], [0.02, 4.75, 32.24], [1.21, 6.36, 32.17], [-1.19, 3.15, 32.28], [1.5, 4.07, 30.94], [-3.19, 2.93, 50.46], [-1.28, 5.64, 48.98], [-4.48, 3.83, 49.27], [-3.27, 5.53, 49.24], [-1.84, 7.56, 49.28], [-3.2, 2.92, 47.81], [-1.27, 5.66, 46.99], [-3.19, 2.93, 45.75], [-2.55, 6.56, 45.65], [-1.39, 8.2, 45.69], [-3.72, 4.9, 45.71], [-1.27, 5.65, 44.38], [-3.19, 2.93, 43.64], [-1.27, 5.65, 42.32], [-4.47, 3.84, 42.32], [-3.3, 5.5, 42.31], [-1.8, 7.62, 42.32], [-3.19, 2.94, 40.99], [-1.27, 5.65, 40.25], [-3.19, 2.94, 38.92], [-2.55, 6.56, 38.92], [-1.38, 8.21, 38.92], [-3.72, 4.9, 38.92], [-1.27, 5.65, 37.59], [-3.19, 2.93, 36.86], [-1.26, 5.66, 35.56], [-4.48, 3.84, 35.52], [-3.29, 5.49, 35.53], [-1.81, 7.61, 35.56], [-3.22, 2.91, 34.19], [-1.24, 5.69, 33.48], [-3.26, 2.86, 32.12], [-2.56, 6.5, 32.19], [-1.48, 8.16, 32.26], [-3.71, 4.88, 32.21], [-1.36, 5.37, 30.71], [-5.75, 4.75, 50.46], [-3.84, 7.45, 48.98], [-7.04, 5.64, 49.27], [-5.83, 7.34, 49.24], [-4.4, 9.37, 49.28], [-5.76, 4.73, 47.81], [-3.83, 7.47, 46.99], [-5.75, 4.74, 45.75], [-5.11, 8.37, 45.65], [-3.95, 10.01, 45.69], [-6.28, 6.72, 45.71], [-3.83, 7.46, 44.38], [-5.75, 4.75, 43.64], [-3.83, 7.46, 42.32], [-7.03, 5.65, 42.32], [-5.86, 7.31, 42.31], [-4.36, 9.43, 42.32], [-5.75, 4.75, 40.99], [-3.83, 7.46, 40.25], [-5.75, 4.75, 38.92], [-5.11, 8.37, 38.92], [-3.94, 10.02, 38.92], [-6.28, 6.71, 38.92], [-3.83, 7.46, 37.59], [-5.75, 4.75, 36.86], [-3.83, 7.45, 35.57], [-7.04, 5.65, 35.49], [-5.86, 7.31, 35.54], [-4.36, 9.42, 35.51], [-5.74, 4.76, 34.17], [-3.81, 7.41, 33.52], [-5.75, 4.77, 32.06], [-5.06, 8.41, 32.35], [-3.94, 10.07, 32.19], [-6.22, 6.78, 32.19], [-3.87, 7.42, 30.85]], "largest_force_eV_per_A": 0.068}, "notes_on_the_results": {"warnings": ["Alone, the slab of Si has states deep in its gap, as a face that isn't fully reconstructed does. Its bare levels, the dipole and the work may therefore be far from a real surface's, and so may the line-up where the crystals hardly bond.", "In r²SCAN's narrower gaps the two crystals' bands overlap, so charge that passes between them may make the offsets too small."]}, "run_times": ["structure search with the learned potential PET-MAD and D3 (186 atoms): 599 s on 16 vCPUs (AMD EPYC).", "r²SCAN+rVV10 potentials and edges of a bulk crystal in our DFT code, 2 runs (2 to 6 atoms): 5 to 6 s each on 16 vCPUs (Intel Xeon).", "HSE06 band edges of a bulk crystal in our DFT code, 2 runs (2 to 6 atoms): 5 to 6 s each on 16 vCPUs (AMD EPYC, Intel Xeon).", "r²SCAN+rVV10 relaxation of a slab in our DFT code, 3 runs (78 to 186 atoms): 79 to 602 s each on 16 vCPUs (AMD EPYC, Intel Xeon).", "r²SCAN+rVV10 single point of a slab in our DFT code, 3 runs (78 to 186 atoms): 19 to 144 s each on 16 vCPUs (AMD EPYC)."]}